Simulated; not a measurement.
{"property": "nucleation of a metal on a surface: a small cluster, flat against heaped", "metal": "Ta", "atoms": 2, "substrate": "monolayer MoSe₂", "series": ["Ta clusters on monolayer MoSe₂, by the number of atoms", "Clusters of 2 atoms on monolayer MoSe₂, by the metal", "Clusters of 2 Ta atoms, by the substrate"], "slab": "It's one free-standing layer. Its cell has 48 atoms.", "method": "Plane-wave PAW DFT, with a dipole correction, a 2×2 k-mesh and 0.03 eV of Gaussian smearing, from which the energies are extrapolated to none. r²SCAN+rVV10 (cutoff 450 eV) chose the structures. PBEsol (420 eV) and rev-vdW-DF2 (420 eV) relaxed those again wherever they give a value, with no wider search. Each of these has its own lattice constant. HSE06+D3(BJ) (420 eV) gives single points on r²SCAN+rVV10's structures. In the DFT code each final energy had a search for lower electronic states with collinear spins, which doesn't try every magnetic order. There is no spin–orbit, zero-point or thermal term, and no vibrations were calculated. The free atom is in each method's lowest state, which needn't be the real atom's.", "search": "The learned potentials PET-MAD-S v1.6.0 and PET-OMat-S v1.0.0 (with D3) and a third one relaxed 350 random, grown and altered starts, and any that split or came within 4.3 Å of its periodic image was dropped. r²SCAN+rVV10 at 450 eV on a 1×1 k-mesh shifted off Γ began to relax 15 of their low structures, and went on with 10, of which 7 had the full settings. A potential also chose some of the relaxations' steps, but every structure here ends on DFT's own forces (at most 0.06 eV/Å, or 0.08 in the other relaxed methods).", "definitions": "A cluster is heaped if an atom sits on top of others, or stands over 1.2 Å above one and clearly further from the slab, so an upright one counts. Any other is called flat, and can be tilted, puckered or even three-dimensional. Either may be a saddle. One under which a bond of the slab has parted counts apart, as reacted. Reactions, alloying and defects weren't searched for. But for their difference, the energies are of the lower of flat and heaped, and a positive binding is a gain.", "known_errors": "This method missed our own marks against measurements. In r²SCAN+rVV10, dimers' binding on metals had a median error of 47% (0.09 eV; always guessing the measured median gives 34%), too strong in 6 of 14, with the right sign in 10 of 11 changes over 0.1 eV. Lone atoms' binding, nearly all on metals, had a median error of 26% (0.53 eV; always guessing the measured median gives 15%), too strong in 21 of 26, with the right sign in 48 of 62 changes over 0.1 eV. Whether the flat cluster of six is the lower gave the observed wetting in 50 of 59 pairs, and wrongly said 'wets' in 9 and 'does not wet' in 0, while guessing that metals alone are wetted gets 50. No nitride, silica or passivated face was among these. A search of twice the effort from another seed, on 25 random pairs of this sort, ended over 0.1 eV lower for 8 of 129 structures and as much higher for 1 (by at most 1.2 eV, or 11% of that one's binding against free atoms). It found 6 forms that the first hadn't, and missed 3. With a denser mesh (and a metal one layer thicker) or a wider sheet, the binding per atom of 12 clusters of four against free atoms moved by at most 0.09 eV (2%). Heaped less flat moved by at most 0.11 eV (10% of its mean size), but for one case whose new search missed the lowest heap, by 2.0 eV.", "doubts": ["Some of these results are doubtful; see the notes after them."], "note": "Its flat form's atoms differ in height by 0.8 Å, so that form isn't a level layer.", "energies_eV": {"heaped less flat, for the whole cluster (positive if flat is lower)": {"r²SCAN+rVV10": 1.19, "rev-vdW-DF2": 1.04, "HSE06+D3(BJ)": 1.29}, "binding per atom, against lone adatoms": {"r²SCAN+rVV10": 0.99, "HSE06+D3(BJ)": 1.01}, "binding of the last atom, against a lone adatom": {"r²SCAN+rVV10": 1.99, "HSE06+D3(BJ)": 2.03}, "energy per atom over the bulk metal": {"r²SCAN+rVV10": 4.81, "PBEsol": 4.79, "rev-vdW-DF2": 4.6}, "binding per atom, against free atoms": {"r²SCAN+rVV10": 3.5, "PBEsol": 4.15, "rev-vdW-DF2": 3.65, "HSE06+D3(BJ)": 3.53}}, "agreement_on_the_sign": {"heaped less flat, for the whole cluster (positive if flat is lower)": "all 4 methods agree", "binding per atom, against lone adatoms": "all 4 methods agree"}, "reacted_over_the_lowest_intact_in_r²SCAN+rVV10_eV": -4.77, "structures_in_r²SCAN+rVV10": {"surface_cell_ang": [[13.22, 0.0], [6.61, 11.44]], "flat": {"shape": "a line", "raised_atoms": 0, "each_atom's_nearest_in_the_slab_ang": ["Se 2.46", "Se 2.53, Se 2.53, Se 2.71"], "heights_over_the_clean_slab's_highest_atom_but_H_ang": [2.49, 1.66], "largest_move_of_a_slab_atom_but_H_ang": 0.14, "bader_charge_e": 0.97, "atoms'_Hirshfeld_moments_muB": [1.4, -0.9], "moment_of_the_cell_muB": 0.0, "highest_filled_and_lowest_empty_level_on_the_mesh_from_the_vacuum_eV": [-4.17, -3.58], "binding_within_the_cluster_lifted_off_and_frozen_eV": 3.89, "binding_of_that_frozen_cluster_to_the_slab_eV": 3.11, "distance_to_its_periodic_image_ang": 11.4, "atoms_from_its_middle_ang": ["Ta 0.94 0.54 0.42", "Ta -0.94 -0.54 -0.42"], "nearest_slab_atoms_ang": ["Se 0.93 0.54 -2.04", "Se -0.75 -2.49 -2.02", "Se -2.53 0.59 -2.02", "Mo -0.84 -0.49 -3.66"]}, "heaped": {"shape": "a line", "raised_atoms": 1, "distances_between_neighbours_ang": [2.34], "each_atom's_nearest_in_the_slab_ang": ["Se 2.46, Se 2.46, Se 2.46", "Se 3.96"], "heights_over_the_clean_slab's_highest_atom_but_H_ang": [1.38, 3.64], "largest_move_of_a_slab_atom_but_H_ang": 0.27, "bader_charge_e": 0.9, "atoms'_Hirshfeld_moments_muB": [0.3, -1.6], "moment_of_the_cell_muB": 0.0, "highest_filled_and_lowest_empty_level_on_the_mesh_from_the_vacuum_eV": [-4.03, -3.63], "binding_within_the_cluster_lifted_off_and_frozen_eV": 3.87, "binding_of_that_frozen_cluster_to_the_slab_eV": 1.93, "distance_to_its_periodic_image_ang": 12.9, "atoms_from_its_middle_ang": ["Ta 0.27 -0.15 -1.13", "Ta -0.27 0.15 1.13"], "nearest_slab_atoms_ang": ["Se 2.08 -1.20 -2.43", "Se -1.58 -1.22 -2.35", "Se 0.27 1.98 -2.35"]}, "reacted": {"shape": "a line", "distances_between_neighbours_ang": [2.57], "each_atom's_nearest_in_the_slab_ang": ["Se 2.40, Se 2.57, Se 2.57", "Mo 2.66, Mo 2.66, Se 2.66, Se 2.76, Se 2.76, Mo 2.97"], "heights_over_the_clean_slab's_highest_atom_but_H_ang": [1.49, 0.15], "slab_bonds_parted": {"Mo–Se": 3}, "largest_move_of_a_slab_atom_but_H_ang": 2.83, "bader_charge_e": 2.05, "atoms'_Hirshfeld_moments_muB": [-1.1, -0.2], "moment_of_the_cell_muB": -2.0, "highest_filled_and_lowest_empty_level_on_the_mesh_from_the_vacuum_eV": [-4.97, -4.35], "distance_to_its_periodic_image_ang": 11.4, "atoms_from_its_middle_ang": ["Ta 0.00 1.09 0.67", "Ta 0.00 -1.09 -0.67"], "nearest_slab_atoms_ang": ["Se 0.00 -0.91 1.99", "Se 1.68 2.34 -0.83", "Se -1.68 2.34 -0.83", "Mo -1.70 -1.49 -2.67", "Mo 1.70 -1.49 -2.67", "Se -1.61 -3.32 -0.86", "Se 1.61 -3.32 -0.86", "Mo 0.00 1.28 -2.45", "Se -3.24 -0.51 -0.90", "Se 3.24 -0.51 -0.90"]}}, "states_in_HSE06+D3(BJ)": {"flat": {"moment_of_the_cell_muB": 0.0, "highest_filled_and_lowest_empty_level_on_the_mesh_from_the_vacuum_eV": [-4.18, -3.3]}, "heaped": {"moment_of_the_cell_muB": 0.0, "highest_filled_and_lowest_empty_level_on_the_mesh_from_the_vacuum_eV": [-4.18, -3.35]}, "clean slab": {"band_edges_from_the_vacuum_on_a_3x3_mesh_through_Gamma_eV": [-5.72, -3.81]}, "D3's_part_of_heaped_less_flat_which_can_jump_with_coordination_eV": 0.18}, "lone_adatom": {"binding_against_the_free_atom_eV": {"r²SCAN+rVV10": 2.5, "HSE06+D3(BJ)": 2.52}, "in_r²SCAN+rVV10": {"each_atom's_nearest_in_the_slab_ang": ["Se 2.49, Se 2.49, Se 2.49"], "heights_over_the_clean_slab's_highest_atom_but_H_ang": [1.56], "largest_move_of_a_slab_atom_but_H_ang": 0.14, "bader_charge_e": 0.85, "atoms'_Hirshfeld_moments_muB": [2.7], "moment_of_the_cell_muB": 5.0, "highest_filled_and_lowest_empty_level_on_the_mesh_from_the_vacuum_eV": [-4.44, -3.81]}}, "free_atom's_unpaired_electrons": {"r²SCAN+rVV10": 3.0, "PBEsol": 3.0, "rev-vdW-DF2": 3.0, "HSE06+D3(BJ)": 3.0}, "bulk_metal_cohesive_energy_eV": {"r²SCAN+rVV10": 8.31, "PBEsol": 8.93, "rev-vdW-DF2": 8.26}, "clean_slab_in_r²SCAN+rVV10": {"band_edges_from_the_vacuum_on_a_3x3_mesh_through_Gamma_eV": [-5.58, -4.01]}, "notes_on_the_results": {"doubts": ["With 1 and 2 Ta a reacted structure lies lower in r²SCAN+rVV10, so the intact ones that the energies use are only metastable.", "The program questioned the state or energy of the heaped cluster in r²SCAN+rVV10 (unconfirmed_state)."]}, "run_times": ["relaxations with a learned potential, and not DFT, 5 runs (49 to 50 atoms): 1 to 18 s each on one shared H100.", "search for a cluster's structures on the learned potential PET-MAD-S v1.6.0, 2 runs (49 to 50 atoms): 67 to 284 s each on 8 vCPUs (AMD EPYC, Intel Xeon).", "search for a cluster's structures on the learned potential PET-OMat-S v1.0.0, 2 runs (49 to 50 atoms): 82 to 273 s each on 8 vCPUs (AMD EPYC, Intel Xeon).", "r²SCAN+rVV10 points of a first look at a cluster, in the DFT code, 9 runs (49 to 50 atoms): 165 to 578 s each on 8 vCPUs (AMD EPYC, AMD EPYC 9755, Intel Xeon).", "r²SCAN+rVV10 points of a first look at a cluster (first steps chosen on PET-MAD-S v1.6.0, corrected to them), in the DFT code, 9 runs (49 to 50 atoms): 197 to 602 s each on 8 vCPUs (AMD EPYC, AMD EPYC 9755, Intel Xeon).", "r²SCAN+rVV10 points of a first look at a cluster (first steps chosen on PET-OMat-S v1.0.0, corrected to them), in the DFT code, 7 runs (49 to 50 atoms): 258 to 677 s each on 8 vCPUs (AMD EPYC, AMD EPYC 9755, Intel Xeon).", "r²SCAN+rVV10 points that relax a cluster (first steps chosen on PET-OMat-S v1.0.0, corrected to them), in the DFT code, 6 runs (49 to 50 atoms): 61 to 3,642 s each on 8 vCPUs (AMD EPYC, AMD EPYC 9755, Intel Xeon).", "r²SCAN+rVV10 points that relax a cluster, in the DFT code, 3 runs (50 atoms): 153 to 310 s each on 8 vCPUs (AMD EPYC, Intel Xeon).", "r²SCAN+rVV10 points that relax a cluster (first steps chosen on PET-MAD-S v1.6.0, corrected to them), in the DFT code, 3 runs (50 atoms): 76 to 1,440 s each on 8 vCPUs (AMD EPYC).", "r²SCAN+rVV10 points that relax a cluster, with the search for lower states (first steps chosen on PET-MAD-S v1.6.0, corrected to them), in the DFT code, 3 runs (50 atoms): 674 to 6,134 s each on 16 vCPUs (AMD EPYC, Intel Xeon).", "r²SCAN+rVV10 points that relax a cluster, with the search for lower states, in the DFT code, 4 runs (49 to 50 atoms): 317 to 6,802 s each on 16 vCPUs (AMD EPYC, Intel Xeon).", "r²SCAN+rVV10 points that relax a cluster, with the search for lower states (first steps chosen on PET-OMat-S v1.0.0, corrected to them), in the DFT code, 3 runs (49 to 50 atoms): 712 to 1,067 s each on 16 vCPUs (AMD EPYC, Intel Xeon).", "PBEsol points that relax a cluster, with the search for lower states, in the DFT code (50 atoms): 358 s on 16 vCPUs (AMD EPYC).", "rev-vdW-DF2 points that relax a cluster, with the search for lower states, in the DFT code (50 atoms): 391 s on 16 vCPUs (AMD EPYC).", "HSE06+D3(BJ) single point of a cluster on its slab, with the search for lower states, in the DFT code, 3 runs (49 to 50 atoms): 49 to 109 s each on one H100.", "r²SCAN+rVV10 single points of a cluster lifted off its slab, with the search for lower states, in the DFT code, 2 runs (2 atoms): 75 to 152 s each on 8 vCPUs (AMD EPYC, Intel Xeon).", "PBEsol points that relax a cluster, with the search for lower states (first steps chosen on PET-MAD-S v1.6.0, corrected to them), in the DFT code (50 atoms): 254 s on 16 vCPUs (AMD EPYC).", "rev-vdW-DF2 points that relax a cluster, with the search for lower states (first steps chosen on PET-MAD-S v1.6.0, corrected to them), in the DFT code (50 atoms): 565 s on 16 vCPUs (Intel Xeon).", "r²SCAN+rVV10 scan of a sheet's lattice constant in the DFT code (3 atoms): 17 s on 8 vCPUs (AMD EPYC).", "r²SCAN+rVV10 relaxation of a clean slab (48 atoms): 261 s on 16 vCPUs (AMD EPYC).", "test of whether clusters break a slab's bonds, on the learned potential PET-MAD-S v1.6.0 (52 atoms): 61 s on 4 vCPUs (Intel Xeon).", "test of whether clusters break a slab's bonds, on the learned potential PET-OMat-S v1.0.0 (52 atoms): 54 s on 4 vCPUs (Intel Xeon).", "drawing of a cluster's random starts, 14 runs (49 to 54 atoms): 3 to 4 s each on 4 vCPUs (AMD EPYC, Intel Xeon).", "PBEsol scan of a sheet's lattice constant in the DFT code (3 atoms): 14 s on 8 vCPUs (AMD EPYC).", "PBEsol relaxation of a clean slab, 2 runs (48 atoms): 10 to 59 s each on 16 vCPUs (AMD EPYC).", "PBEsol points that relax a cluster, with the search for lower states (first steps chosen on PET-OMat-S v1.0.0, corrected to them), in the DFT code (49 atoms): 422 s on 16 vCPUs (Intel Xeon).", "rev-vdW-DF2 scan of a sheet's lattice constant in the DFT code (3 atoms): 22 s on 8 vCPUs (AMD EPYC).", "rev-vdW-DF2 relaxation of a clean slab, 2 runs (48 atoms): 15 to 73 s each on 16 vCPUs (AMD EPYC).", "rev-vdW-DF2 points that relax a cluster, with the search for lower states (first steps chosen on PET-OMat-S v1.0.0, corrected to them), in the DFT code (49 atoms): 240 s on 16 vCPUs (AMD EPYC).", "r²SCAN+rVV10 single point of a clean slab, with the search for lower states, in the DFT code (48 atoms): 196 s on 16 vCPUs (AMD EPYC).", "r²SCAN+rVV10 states of a free atom in the DFT code (1 atoms): 49 s on 8 vCPUs (AMD EPYC).", "r²SCAN+rVV10 relaxation of a bulk metal in the DFT code (1 atoms): 12 s on 8 vCPUs (AMD EPYC).", "r²SCAN+rVV10 single point of a clean slab, for its band edges, in the DFT code (48 atoms): 8 s on one H100.", "PBEsol single point of a clean slab, with the search for lower states, in the DFT code (48 atoms): 48 s on 16 vCPUs (AMD EPYC).", "PBEsol states of a free atom in the DFT code (1 atoms): 16 s on 8 vCPUs (AMD EPYC).", "PBEsol relaxation of a bulk metal in the DFT code (1 atoms): 8 s on 8 vCPUs (AMD EPYC).", "rev-vdW-DF2 single point of a clean slab, with the search for lower states, in the DFT code (48 atoms): 58 s on 16 vCPUs (AMD EPYC).", "rev-vdW-DF2 states of a free atom in the DFT code (1 atoms): 31 s on 8 vCPUs (AMD EPYC).", "rev-vdW-DF2 relaxation of a bulk metal in the DFT code (1 atoms): 11 s on 8 vCPUs (AMD EPYC).", "HSE06+D3(BJ) single point of a clean slab, with the search for lower states, in the DFT code (48 atoms): 37 s on one H200.", "HSE06+D3(BJ) states of a free atom in the DFT code (1 atoms): 51 s on 8 vCPUs (AMD EPYC).", "HSE06+D3(BJ) single point of a clean slab, for its band edges, in the DFT code (48 atoms): 8 s on one H200."]}